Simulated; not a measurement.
{"formula": "Rb6MnS4", "space_group": "P6_3mc", "property": "magnetic ground state among collinear orders", "method": {"name": "r²SCAN+rVV10", "program": "dft", "known_error": "On insulators without a U in our tests, it told rightly whether a magnet has a net moment or is an antiferromagnet in 124 of 135, missed measured ordered moments by 0.4 μB on average, and gave an order to 9 of 22 that really have none. Its competing phases and elements may have used any of our builds. Put on one zero, their energies agreed within 0.13 meV per atom in nine of ten, but about one magnetic run in fifty ended in another state."}, "notes": ["The moments are spins alone, and a site's is that within a sphere whose radius is about 0.4 of its atom's shortest bond.", "Without a U, the gap in r²SCAN+rVV10 of a compound with moments on an open d shell can be several times too narrow."], "caution": "Some of these results are doubtful; see the notes after them.", "values": {"magnetic_order": "antiferromagnetic", "kind_of_order_is_decided_in_this_method": true, "net_moment_μB_per_formula_unit": 0.0, "site_moments_μB": {"Mn": [4.21, -4.21]}, "list_of_orders": [{"order": "the ground state's order (spins opposed in 2/3 of the Mn–Mn pairs at 7.09 Å)", "energy_meV_per_magnetic_atom": -1.7}, {"order": "spins opposed in half of the Mn–Mn pairs at 7.09 Å", "energy_meV_per_magnetic_atom": -1.6}, {"order": "spins opposed in 1/3 of the Mn–Mn pairs at 7.09 Å", "energy_meV_per_magnetic_atom": -1.3}, {"order": "spins opposed in all of the Mn–Mn pairs at 7.09 Å", "energy_meV_per_magnetic_atom": -1.3}, {"order": "parallel spins", "energy_meV_per_magnetic_atom": 0}]}, "structure": {"cell": {"a": 10.182, "c": 7.917}, "sites": [["Rb", "6c", 0.1466, 0.8534, 0], ["Rb", "6c", 0.471, 0.529, 0.3169], ["Mn", "2b", "1/3", "2/3", 0.7034], ["S", "2b", "1/3", "2/3", 0.0146], ["S", "6c", 0.1999, 0.8001, 0.6077]], "relaxed_in": "r²SCAN+rVV10", "starting_structure": "a guess, made by putting other elements into another crystal's structure, and relaxing or resizing it with learned potentials"}, "ground_state": {"method": "r²SCAN+rVV10", "program": "dft", "energy_above_hull_meV_per_atom": 0}, "notes_on_the_results": {"notes": ["By their coarse meshes of k-points, the list's energies can be several meV off.", "Spins are opposed in 2/3 of the Mn–Mn pairs at 7.09 Å and in none at 7.92 Å. The spins form alternating (110) layers, 5.1 Å apart. With its spins parallel, the net moment is 5.00 μB per formula unit, which counts the spin outside the spheres too. The spins lie 7.1 Å or more apart and hardly couple, so they would be paramagnetic at all but the lowest temperatures.", "This is the lowest state found from five collinear starts. The list's distances and energies, per Mn, are from rougher runs with fewer k-points, on the structure relaxed from parallel spins. With the full k-points, and relaxed only where that promised a gain, this state lies 1.3 meV per Mn below parallel spins. Relaxing this order promised next to no gain, so its structure is the one to which the parallel start relaxed."]}}